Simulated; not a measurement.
{"property": "local vibrational modes of a defect", "host": "4H-SiC", "formula": "SiC", "defect": "C on a site of Si paired with Si on a site of C", "symbol": "C_Si–Si_C", "charge": "+1", "space_group_of_the_host": "P6_3mc", "series": ["Local modes of C on a site of Si paired with another defect, in 4H-SiC", "Local modes of C_Si–Si_C in 4H-SiC, by charge", "Local modes of C_Si–Si_C(+1) across hosts"], "method": "Every value is calculated by DFT, and not measured, in the plane-wave PAW program VASP 6.6.1, and is in the meta-GGA r²SCAN unless it's under another method's name. The cell has 160 sites, on the lattice of r²SCAN in our DFT code, with one mean-value k-point, a cutoff of 500 eV and the PAW files C_GW_new and Si. Its charge has a uniform background, and its forces no correction for that. Each run began with a rough one in PBEsol, from neutral atoms, whose mismatch in charge can set off a BRMIX warning there. The form and spin that it starts from were the lowest at this charge in HSE06, in a search of many sites, shapes and spins in our DFT code, on an earlier build, in which this charge is stable for some Fermi levels. That leaves out states whose carrier spreads into the host's bands. Such a search misses a lower form in about 4% of cases. r²SCAN relaxed that start, and moved each light atom (C#2 and Si#1) by ±0.02 Å along three axes. The other force constants began as the perfect supercell's in r²SCAN, with guessed springs for new bonds. Those that a local mode needs were then calculated, by further moves along it, until at least 95% of it lay along calculated moves. That analysis is by our own code. To compare methods, r²SCAN, the screened hybrid HSE06 and the GGAs PBEsol and RPBE were each set to relax the defect in a cell of 96 sites with one k-point, and to move it there along the highest of those modes, up to three (only the highest of a degenerate set), allowing for a small change in their shape. All keep that one lattice. Each method's own would change its values. There is no dispersion term, spin–orbit coupling, temperature or zero-point expansion of the lattice.", "lab_check": "For modes of heavier atoms, r²SCAN passed a check against 45 measured lines in semiconductors, with none in an oxide. It found no mode for one. Its harmonic values of the rest were 2.0% off on average and 9% at worst, and its changes between defects in one host were 8% off, with the right sign in 269 of the 270 that were over 3%. HSE06 was about 2% off, and PBEsol and RPBE 3 to 4% too low. Over both H and heavier atoms, 45 isotope shifts were 4.6% off. Most of the measured lines were read in abstracts, reviews and tables, and no mode in a gap of the host's bands was among them.", "known_error": "Most defects' modes in such crystals differ by under 3% between this cell and a smaller one. But among those for which the smaller was given up, as here, they differed by up to 15%, and no cell larger than this one was tried. Harder PAW files at 950 eV changed 115 defects' modes by 0.5% on average and 7% at most. Moving every atom changed three defects' by at most 0.2%. A mode near a band's edge can count as local in one cell and not in another, and one can be missed if it's weakly localised, above all in a gap, or if it lies mostly on a displaced neighbour. Under 1,000 cm⁻¹ HSE06's values, which come from its forces, are now and then rough. ", "definitions": "A local mode here lies outside the perfect crystal's phonon bands (over 1% above their top, or in a gap and 2.5% clear of them), and has at least 30% of its kinetic energy on the light atoms and their neighbours. The defect's other atoms may have modes of their own, which are given apart, and only where they were calculated and lie over 2% above the bands. The point group is that of the atoms within about 3 Å of the defect, to 0.05 Å. Modes that it makes degenerate are given as one, at their mean, since the cell's shape and its k-points can split them, and can lower the point group too. Wavenumbers are harmonic unless they're called anharmonic, and are for each element's commonest isotope. Whether a mode shows in infrared absorption or Raman scattering isn't calculated. A light atom's force constants and own wavenumbers are with every other atom held, along its three principal axes, and aren't lines of a spectrum. Its quartiles are those of the wavenumbers among which its kinetic energy along that axis is shared once all atoms move. Inside the host's bands these are rough, since they rest mostly on the perfect crystal's force constants, and are no sharp lines. A small v is a vacancy.", "notes": ["A smaller cell, of 96 sites, was tried first and given up. A light atom's bond came out 1.5% off the search's.", "HSE06 has no value for a mode that may mix strongly with others in that method, or that it found unstable.", "PBEsol has no value for a mode that may mix strongly with others in that method, or that it found unstable.", "RPBE has no value for a mode that may mix strongly with others in that method, or that it found unstable."], "structure_in_r²SCAN": {"shape": "One Si lies 0.31 Å from a 4-fold site of C, with 1 C at 1.84 Å and 3 Si at 2.21 to 2.26 Å. One C lies on a 4-fold site of Si, with 3 C at 1.65 to 1.67 Å and 1 Si at 1.84 Å. Those two atoms are 1.84 Å apart.", "point_group": "Cs", "atoms_Å": {"Si#1": "0.000 0.000 0.000", "C#2": "-1.491 -0.846 0.659", "C#3": "-1.341 -0.765 2.302", "C#4": "-2.739 0.037 0.009", "C#5": "-1.341 -2.374 0.008", "Si#6": "0.230 0.141 -2.193", "Si#7": "1.982 -0.814 0.664", "Si#8": "0.279 2.139 0.660", "C#9": "1.812 -2.531 -0.071", "C#10": "-1.289 2.841 -0.073"}, "largest_force_left_eV/Å": 0.006}, "electrons_in_r²SCAN": {"net_spin_μB": 1, "moments_in_the_atoms'_spheres_μB": {"Si#1": 0.13, "C#9": 0.07, "C#10": 0.07}, "least_gap_within_one_spin_at_the_k_point_eV": 0.46, "energies_of_other_net_spins_above_it_unrelaxed_with_96_sites_and_one_k_point_eV": {"3 μB": 2.83}}, "top_of_the_host's_phonon_bands_in_r²SCAN": "956 cm⁻¹, from the force constants of a perfect cell of 160 sites. Those lack the long-range field of the longest longitudinal optical waves, which may lie higher, or in a gap. Without that field a gap among the optical bands can also close, and a mode in it then isn't listed.", "local_modes": [{"r²SCAN_wavenumber_cm⁻¹": 984, "degeneracy": 1, "lies": "3% above the host's phonon bands, but so near them that the longest longitudinal optical waves, which the cell lacks, may reach it", "shares_of_its_kinetic_energy": {"C#2": 0.66, "Si#1": 0.08, "C#3": 0.07, "C#4": 0.07, "C#5": 0.06}, "moves_for_a_longest_of_1": {"Si#1": "0.19 0.11 -0.09", "C#2": "-0.80 -0.45 0.40", "C#3": "0.27 0.15 -0.14", "C#4": "0.27 0.14 -0.13", "C#5": "0.23 0.14 -0.13"}, "changes_of_bonds_with_those_moves": {"C#2–C#3": -0.41, "C#2–C#4": -0.28, "C#2–C#5": -0.24, "Si#1–C#2": 1.23, "Si#1–Si#6": -0.13, "Si#1–Si#7": -0.11, "Si#1–Si#8": -0.11}, "direction_of_C#2's_move": "66° from the c axis", "isotopes_in_r²SCAN": [{"change": "¹³C in place of ¹²C at C#2", "no_value": "It then mixes with other modes, or no longer counts as local."}, {"change": "³⁰Si in place of ²⁸Si at Si#1", "wavenumber_cm⁻¹": 981, "shift_cm⁻¹": -2.7}], "by_method_with_96_sites_and_one_k_point_cm⁻¹": {"r²SCAN": 959, "HSE06": 981}, "methods'_range_as_%_of_their_mean": 2.4}, {"r²SCAN_wavenumber_cm⁻¹": 717, "degeneracy": 1, "lies": "in the gap between the host's phonon bands, from 627 to 740 cm⁻¹", "motion": "It's mostly a motion of other atoms, with under a tenth of its kinetic energy on C#2 and Si#1.", "shares_of_its_kinetic_energy": {"C#3": 0.43, "C#4": 0.07, "C#5": 0.07, "C#2": 0.06}, "moves_for_a_longest_of_1": {"Si#1": "0.07 0.04 -0.07", "C#2": "-0.22 -0.07 -0.31", "C#3": "0.24 0.18 0.95", "C#4": "-0.05 -0.38 -0.10", "C#5": "-0.34 0.08 -0.18", "Si#6": "-0.01 0.00 0.05", "C#9": "-0.05 0.13 -0.01", "C#10": "0.07 -0.13 -0.03"}, "changes_of_bonds_with_those_moves": {"C#2–C#3": 1.31, "C#2–C#4": -0.38, "C#2–C#5": -0.2, "Si#1–C#2": 0.2, "Si#1–Si#6": -0.14}, "isotopes_in_r²SCAN": [{"change": "¹³C in place of ¹²C at C#2", "wavenumber_cm⁻¹": 716, "shift_cm⁻¹": -1.7}, {"change": "¹³C in place of ¹²C at C#3", "wavenumber_cm⁻¹": 702, "shift_cm⁻¹": -15.1}], "note": "In a cell of 96 sites with one k-point it changed its shape, or by over 6%, so its value is less sure, and the methods aren't compared on it."}, {"r²SCAN_wavenumber_cm⁻¹": 709, "degeneracy": 1, "lies": "in the gap between the host's phonon bands, from 627 to 740 cm⁻¹", "motion": "It's mostly a motion of other atoms, with under a tenth of its kinetic energy on C#2 and Si#1.", "shares_of_its_kinetic_energy": {"C#4": 0.39, "C#5": 0.17, "C#2": 0.04, "C#10": 0.04, "C#3": 0.03}, "moves_for_a_longest_of_1": {"Si#1": "0.07 0.05 -0.05", "C#2": "0.10 -0.07 0.28", "C#3": "0.02 -0.10 0.25", "C#4": "-0.63 0.64 -0.43", "C#5": "0.18 -0.63 -0.13", "C#9": "-0.08 0.00 0.03", "C#10": "0.05 -0.29 0.07"}, "changes_of_bonds_with_those_moves": {"C#2–C#4": 1.2, "C#2–C#5": 0.68, "Si#1–C#2": 0.15}, "isotopes_in_r²SCAN": [{"change": "¹³C in place of ¹²C at C#2", "wavenumber_cm⁻¹": 708, "shift_cm⁻¹": -1.2}, {"change": "¹³C in place of ¹²C at C#4", "wavenumber_cm⁻¹": 701, "shift_cm⁻¹": -8.1}], "note": "In a cell of 96 sites with one k-point it changed its shape, or by over 6%, so its value is less sure, and the methods aren't compared on it."}, {"r²SCAN_wavenumber_cm⁻¹": 698, "degeneracy": 1, "lies": "in the gap between the host's phonon bands, from 627 to 740 cm⁻¹", "motion": "It's mostly a motion of other atoms, with under a tenth of its kinetic energy on C#2 and Si#1.", "shares_of_its_kinetic_energy": {"C#5": 0.29, "C#9": 0.09, "C#2": 0.09, "C#4": 0.07, "C#10": 0.06, "C#3": 0.03}, "moves_for_a_longest_of_1": {"Si#1": "0.05 -0.05 0.01", "C#2": "-0.21 0.50 0.12", "C#3": "-0.18 0.27 -0.01", "C#4": "0.29 -0.01 0.41", "C#5": "0.04 -0.80 -0.61", "Si#6": "-0.04 0.05 -0.01", "Si#7": "-0.02 -0.05 -0.03", "C#9": "-0.32 0.46 0.02", "C#10": "-0.20 0.40 -0.01"}, "changes_of_bonds_with_those_moves": {"C#2–C#3": -0.14, "C#2–C#4": -0.76, "C#2–C#5": 1.49}, "isotopes_in_r²SCAN": [{"change": "¹³C in place of ¹²C at C#2", "wavenumber_cm⁻¹": 696, "shift_cm⁻¹": -2.3}, {"change": "¹³C in place of ¹²C at C#5", "wavenumber_cm⁻¹": 691, "shift_cm⁻¹": -6.5}]}, {"r²SCAN_wavenumber_cm⁻¹": 685, "degeneracy": 1, "lies": "in the gap between the host's phonon bands, from 627 to 740 cm⁻¹", "motion": "It's mostly a motion of other atoms, with under a tenth of its kinetic energy on C#2 and Si#1.", "shares_of_its_kinetic_energy": {"C#5": 0.22, "C#4": 0.17, "C#9": 0.09, "C#10": 0.06, "Si#1": 0.02}, "moves_for_a_longest_of_1": {"Si#1": "-0.12 0.16 -0.02", "C#2": "-0.14 0.24 0.04", "C#3": "0.04 -0.11 -0.04", "C#4": "0.19 -0.67 0.53", "C#5": "0.54 -0.57 -0.62", "Si#6": "0.06 -0.10 0.01", "Si#7": "0.09 0.03 0.03", "Si#8": "-0.03 -0.04 -0.01", "C#9": "0.32 -0.52 0.14", "C#10": "0.25 -0.45 -0.09"}, "changes_of_bonds_with_those_moves": {"C#2–C#4": -0.92, "C#2–C#5": 1.07, "Si#1–Si#7": 0.25, "Si#1–Si#8": -0.18}, "isotopes_in_r²SCAN": [{"change": "³⁰Si in place of ²⁸Si at Si#1", "wavenumber_cm⁻¹": 684, "shift_cm⁻¹": -0.5}]}], "light_atoms_in_r²SCAN": [{"atom": "C#2", "neighbours_Å": {"C#3": 1.652, "C#4": 1.661, "C#5": 1.668, "Si#1": 1.836}, "principal_axes": [{"axis": "-0.80 -0.46 0.40", "force_constant_eV/Å²": 33.9, "own_wavenumber_cm⁻¹": 877, "quartiles_cm⁻¹": [770, 980, 980]}, {"axis": "0.38 0.13 0.91", "force_constant_eV/Å²": 18.3, "own_wavenumber_cm⁻¹": 644, "quartiles_cm⁻¹": [550, 600, 760]}, {"axis": "-0.47 0.88 0.07", "force_constant_eV/Å²": 15.1, "own_wavenumber_cm⁻¹": 585, "quartiles_cm⁻¹": [420, 560, 700]}]}, {"atom": "Si#1", "neighbours_Å": {"C#2": 1.836, "Si#6": 2.209, "Si#7": 2.244, "Si#8": 2.256}, "principal_axes": [{"axis": "-0.70 -0.39 0.60", "force_constant_eV/Å²": 28.9, "own_wavenumber_cm⁻¹": 530, "quartiles_cm⁻¹": [300, 390, 620]}, {"axis": "0.53 0.28 0.80", "force_constant_eV/Å²": 22.3, "own_wavenumber_cm⁻¹": 466, "quartiles_cm⁻¹": [250, 460, 590]}, {"axis": "-0.48 0.88 0.01", "force_constant_eV/Å²": 14.1, "own_wavenumber_cm⁻¹": 371, "quartiles_cm⁻¹": [240, 300, 440]}]}], "bonds_by_method_with_96_sites_and_one_k_point_Å": {"mean from C#2 to C#3, C#4 and C#5": {"r²SCAN": 1.658, "HSE06": 1.646, "PBEsol": 1.633, "RPBE": 1.644}, "Si#1–C#2": {"r²SCAN": 1.84, "HSE06": 1.837, "PBEsol": 1.854, "RPBE": 1.85}}, "host_crystal": {"primitive_cell_Å": ["3.0779 0.0000 0.0000", "-1.5390 2.6655 0.0000", "0.0000 0.0000 10.0772"], "supercell_matrices": {"160 sites": [[0, 4, 0], [2, -1, -1], [-5, -2, 0]], "96 sites": [[4, 2, 0], [-2, 2, 0], [1, 2, 1]]}}, "run_times": ["r²SCAN relaxation, force constants and local modes, in VASP, in the small cell (96 atoms): 14,455 s on 16 vCPUs (AMD EPYC).", "r²SCAN relaxation, force constants and local modes, in VASP, in the main cell (160 atoms): 11,269 s on 32 vCPUs (Intel Xeon).", "r²SCAN relaxation and displacements, in VASP, in the small cell (96 atoms): 1,186 s on 16 vCPUs (AMD EPYC).", "HSE06 relaxation and displacements, in VASP, in the small cell (96 atoms): 2,803 s on 32 vCPUs (Intel Xeon).", "PBEsol relaxation and displacements, in VASP, in the small cell (96 atoms): 649 s on 16 vCPUs (AMD EPYC).", "RPBE relaxation and displacements, in VASP, in the small cell (96 atoms): 416 s on 16 vCPUs (AMD EPYC).", "r²SCAN single point at another spin, in VASP, in the small cell (96 atoms): 147 s on 16 vCPUs (AMD EPYC)."]}